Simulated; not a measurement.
{"material": "amorphous As₁₄Si₇S₇₉", "family": "chalcogenide glasses", "design": {"Ge": 0, "As": 14, "Sb": 0, "Si": 7, "Ga": 0, "chalcogens": {"S": 100}}, "nominal_atomic_percent": {"As": 14, "Si": 7, "S": 79.0}, "method": "One small cell of this glass, which a learned potential quenched from the melt. r²SCAN-D3 in the DFT code relaxed the atoms without spin, in a cell whose volume the potential had set, and HSE06 was run on the result. A gap lies between a cell's highest filled and lowest empty levels at Γ. The gap without tail states leaves about four orbitals per hundred atoms out of each band. The formation energy is from the elements' crystals, with no correction. The quench is many orders of magnitude faster than any real melt's, and the glass has no hydrogen or pores, so a deposited film may be denser or lighter. This composition may crystallise or unmix when it is really melted. In tests r²SCAN-D3 lowered the potential's resting cells by 20 to 75 meV/atom, so the potential's structures are approximate.", "check_against_measurements": "None of these values has been checked against measurements.", "atoms_in_the_cell": {"As": 12, "S": 64, "Si": 5}, "shows_crystalline_order": false, "formation_energy_ev_per_atom": -0.087, "r2scan_gap_ev": 0.169, "r2scan_gap_without_tail_states_ev": 2.383, "hse06_gap_ev": 0.359, "hse06_gap_without_tail_states_ev": 3.063, "relaxation": {"converged": true, "steps": 25, "energy_change_ev": -2.963, "largest_force_left_ev_per_angstrom": 0.037}, "structure_from_the_learned_potential": {"cubic_cell_side_angstrom": 13.177, "positions_angstrom": {"As": [[8.983, 12.892, 12.604], [2.9, 10.618, 12.821], [6.063, 10.656, 12.637], [2.8, 4.933, 8.082], [0.188, 7.444, 4.845], [5.848, 3.862, 7.175], [11.601, 10.443, 8.516], [12.57, 8.407, 11.045], [10.812, 0.433, 1.891], [0.06, 2.821, 4.776], [4.29, 1.286, 5.295], [9.884, 7.8, 8.386]], "S": [[10.327, 5.435, 5.849], [2.612, 3.43, 11.108], [5.282, 3.959, 3.728], [9.504, 1.646, 0.467], [5.853, 10.284, 5.376], [10.611, 5.018, 10.433], [9.828, 7.888, 3.381], [4.522, 11.859, 0.601], [1.064, 0.726, 10.197], [1.429, 6.481, 3.178], [10.8, 9.588, 4.074], [7.415, 5.276, 9.911], [1.068, 2.566, 7.263], [8.675, 8.637, 6.64], [7.167, 0.789, 10.992], [12.25, 9.283, 13.122], [5.907, 3.968, 9.474], [8.854, 4.018, 10.754], [9.832, 9.66, 9.709], [12.768, 9.355, 3.691], [12.818, 0.584, 0.766], [1.432, 7.543, 11.652], [2.78, 5.231, 5.809], [8.966, 7.658, 12.654], [5.062, 4.62, 0.59], [4.551, 7.621, 3.983], [0.655, 5.581, 8.482], [3.109, 0.398, 10.246], [0.365, 2.425, 1.348], [12.205, 3.244, 2.601], [12.893, 3.765, 8.104], [3.805, 1.821, 11.549], [6.851, 9.441, 1.253], [1.79, 8.582, 5.975], [4.429, 9.672, 4.064], [0.154, 6.49, 1.567], [7.971, 3.06, 6.849], [11.405, 5.501, 12.29], [10.714, 12.838, 11.078], [4.72, 1.922, 7.413], [0.874, 0.781, 4.166], [8.857, 3.217, 3.472], [0.751, 2.554, 11.062], [4.893, 11.42, 6.831], [3.571, 6.964, 8.853], [0.029, 12.748, 5.567], [3.393, 12.404, 5.915], [3.95, 3.88, 2.129], [11.233, 0.127, 5.497], [10.075, 0.906, 9.588], [8.1, 0.412, 9.273], [4.447, 9.281, 11.851], [7.13, 7.593, 0.458], [7.321, 6.023, 4.871], [11.219, 2.155, 5.628], [4.867, 7.532, 7.346], [6.421, 0.846, 2.7], [6.412, 0.605, 4.757], [6.857, 3.592, 0.64], [11.909, 8.39, 7.576], [9.83, 5.941, 0.32], [2.335, 9.308, 1.441], [0.118, 10.298, 10.035], [10.17, 11.642, 1.03]], "Si": [[0.849, 8.187, 0.425], [3.428, 7.243, 5.77], [9.12, 7.103, 5.252], [8.564, 4.355, 5.271], [6.883, 2.951, 2.697]]}}, "structure_relaxed_by_dft": {"cubic_cell_side_angstrom": 13.177, "positions_angstrom": {"As": [[8.484, 12.931, 12.194], [2.878, 10.497, 12.762], [6.06, 10.273, 12.75], [2.871, 5.254, 8.212], [0.236, 7.563, 4.744], [6.106, 3.917, 7.134], [11.716, 10.397, 8.465], [12.581, 8.438, 10.992], [9.783, 0.322, 1.972], [0.15, 2.382, 5.291], [4.552, 1.366, 5.566], [9.974, 7.751, 8.314]], "S": [[10.405, 5.826, 5.389], [2.427, 3.203, 11.844], [5.159, 4.265, 3.436], [9.057, 1.624, 0.154], [6.252, 10.718, 4.564], [10.814, 4.552, 10.326], [9.324, 8.57, 3.328], [4.562, 11.625, 0.621], [1.107, 0.393, 10.84], [1.548, 6.46, 3.183], [10.859, 9.724, 4.156], [7.634, 5.567, 9.853], [1.478, 2.37, 7.331], [8.751, 8.811, 6.695], [7.62, 0.898, 10.305], [12.279, 9.202, 13.119], [6.03, 4.456, 9.421], [8.967, 3.999, 10.602], [9.92, 9.594, 9.663], [12.641, 9.206, 3.347], [12.112, 0.365, 1.332], [1.418, 7.523, 11.59], [2.929, 5.569, 5.943], [9.053, 7.685, 12.458], [4.967, 4.841, 0.393], [4.633, 7.815, 4.067], [0.619, 5.31, 8.573], [3.058, 0.688, 10.413], [12.463, 2.343, 1.45], [11.997, 3.07, 3.216], [0.313, 3.245, 8.684], [3.658, 1.563, 12.202], [6.355, 8.509, 1.036], [1.775, 8.934, 5.767], [4.651, 9.855, 3.693], [0.339, 6.299, 1.544], [8.32, 3.521, 6.878], [11.448, 5.534, 12.285], [10.509, 12.376, 11.27], [5.342, 1.853, 7.627], [0.843, 0.364, 4.515], [8.703, 3.609, 3.249], [0.622, 2.282, 11.801], [5.628, 11.342, 6.472], [3.136, 7.408, 8.885], [12.935, 12.29, 5.758], [3.93, 12.389, 6.136], [3.829, 3.983, 1.841], [11.093, 13.098, 5.429], [10.683, 0.588, 9.741], [8.892, 0.273, 8.82], [4.388, 9.353, 11.521], [7.044, 7.426, 12.595], [7.205, 6.262, 4.912], [11.402, 1.733, 6.355], [4.628, 8.013, 7.595], [6.364, 1.038, 2.725], [6.645, 1.028, 4.772], [6.58, 3.488, 0.351], [12.086, 8.28, 7.671], [9.803, 5.846, 0.119], [2.448, 9.061, 1.354], [0.145, 10.383, 10.017], [9.382, 11.523, 1.315]], "Si": [[0.85, 8.064, 0.394], [3.449, 7.652, 5.842], [8.98, 7.432, 5.104], [8.598, 4.687, 5.117], [6.742, 3.144, 2.492]]}}, "run_times": ["a learned potential's quench at 0.5 K/ps in LAMMPS, 4 melts to a run, 4 runs (400 atoms): 4,640 to 7,470 s each on 4 vCPUs (AMD EPYC, Intel Xeon).", "a learned potential's quench of 6 small cells in LAMMPS (81 atoms): 266 s on 4 vCPUs (AMD EPYC).", "r²SCAN-D3 relaxation, 6 runs (78 to 83 atoms): 183 to 413 s each on 16 vCPUs (Intel Xeon).", "r²SCAN-D3 single point, 6 runs (78 to 83 atoms): 9 to 19 s each on 16 vCPUs (Intel Xeon).", "HSE06 single point, 5 runs (78 to 83 atoms): 22 to 50 s each on 16 vCPUs (Intel Xeon).", "HSE06 single point (83 atoms): 190 s on 16 vCPUs (Intel Xeon)."]}